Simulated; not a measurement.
{"formula": "SrMnAl9", "space_group": "P6_3/mmc", "property": "magnetic ordering temperature, exchange couplings and magnons", "method": {"name": "r²SCAN linear response, with a classical Monte Carlo", "program": "The DFT code and UppASD 6.0.2"}, "notes": ["The spins are turned slightly, with all the electrons free to relax, and the energy is mapped on E = −Σ J e·e over pairs of unit vectors, so a positive J favours parallel spins.", "The model leaves out anisotropy, which can hold a collinear order against a small gain.", "The Curie–Weiss temperature is much rougher than an ordering temperature, and can have the wrong sign where couplings compete.", "A coupling's neighbours are the number of such pairs that an atom of its first site has, on average.", "The remaining notes are on the crystal's structure and ground state.", "r²SCAN can give a metal moments that are too large, or that the real one lacks, and can choose the wrong order."], "caution": "Some of these results are doubtful; see the notes after them.", "values": {"neel_temperature_K": null, "mean_field_temperature_K": null, "curie_weiss_temperature_K": 99, "model_keeps_the_order": false, "magnon_bandwidth_meV": null, "mean_spins_with_what_they_induce_μB": {"Mn": 1.55}, "chief_couplings": [{"pair": "Mn–Mn", "distance_Å": 5.99, "neighbours": 3, "spins": "parallel", "J_meV": 17.0}, {"pair": "Mn–Mn", "distance_Å": 5.99, "neighbours": 3, "spins": "opposed", "J_meV": -15.1}, {"pair": "Mn–Mn", "distance_Å": 7.44, "neighbours": 6, "spins": "parallel", "J_meV": 0.44}, {"pair": "Mn–Mn", "distance_Å": 8.36, "neighbours": 2, "spins": "opposed", "J_meV": -1.1}, {"pair": "Mn–Mn", "distance_Å": 11.19, "neighbours": 12, "spins": "opposed", "J_meV": 0.6}, {"pair": "Mn–Mn", "distance_Å": 12.11, "neighbours": 6, "spins": "parallel", "J_meV": 1.1}, {"pair": "Mn–Mn", "distance_Å": 12.11, "neighbours": 6, "spins": "opposed", "J_meV": -1.0}, {"pair": "Mn–Mn", "distance_Å": 12.89, "neighbours": 6, "spins": "parallel", "J_meV": 2.1}, {"pair": "Mn–Mn", "distance_Å": 13.25, "neighbours": 3, "spins": "parallel", "J_meV": 1.2}, {"pair": "Mn–Mn", "distance_Å": 13.25, "neighbours": 3, "spins": "opposed", "J_meV": 0.3}]}, "structure": {"cell": {"a": 7.443, "c": 8.356}, "sites": [["Sr", "2b", 0, 0, 0.25], ["Mn", "2c", "1/3", "2/3", 0.25], ["Al", "6h", 0.5283, 0.0566, 0.25], ["Al", "12k", 0.2099, 0.4198, 0.0207]], "relaxed_in": "r²SCAN", "starting_structure": "a guess, made by putting other elements into a known structure and scaling its cell"}, "ground_state": {"method": "r²SCAN", "program": "dft", "energy_above_hull_meV_per_atom": 52, "magnetic_order": "antiferromagnetic"}, "notes_on_the_results": {"notes": ["With all its spins parallel, the crystal lies 38 meV per spin above this order in r²SCAN, which is far more than in the model. So its spins don't follow the model, and none of these values can be relied on.", "In this calculation it is a metal.", "All of one atom's couplings add up to: Mn +114 meV. In such a sum each counts as positive where it favours this order. The model fades them out between 12 and 24 Å, and each sum is of the faded ones, though the chief couplings are given whole. Pairs that the crystal's symmetry relates have different couplings in this order, which no Heisenberg model on a rigid lattice would give. One cause may be that the order strains the cell, so that the pairs' lengths differ from those listed by up to 0.10 Å. The couplings are therefore averaged for all but the magnons, and then add up to: Mn +3.80 meV. In the model, parallel spins lie 11 meV per spin below this order, with the structure held.", "Cooled in UppASD, the model ends in another collinear order, 11 meV per spin below this order. That gain is 85.1% of the cooled state's energy. In that state the Mn–Mn pairs at 11.19 Å that are opposed in this order have a mean cosine of +1.00, and the Mn–Mn pairs at 15.36 Å that are opposed in this order have a mean cosine of +1.00.", "In a classical Monte Carlo (UppASD) the cooled state orders at 87 K, against 99 K in mean field. Since that state isn't the collinear order that was calculated, neither of its temperatures is given as a value. Couplings from small turns may not hold so far from the calculated order, so they suggest only that turning some spins would lower it.", "The response is on a k-mesh of 144 points, with a smearing of 0.1 eV.", "A metal's distant couplings converge slowly. In our test on 142 metals of up to 16 atoms, by the force theorem, a k-mesh 1.5 times as fine, with the couplings faded out by 36 Å, changed the mean-field temperature by a median 1%. It changed those stiffnesses and magnon speeds that we would give as values by a median 3%, and one in ten by over 14%, and it reversed the order's stability against small turns in 9 of the metals.", "The remaining notes are on the crystal's structure and ground state.", "In its magnetic order, a distortion shifts atoms by up to 0.07 Å, which is averaged out in the structure that is given."]}, "run_times": {"this_property": ["r²SCAN single point (44 atoms, 36 k-points, spin-polarised, light settings): 12 s on 16 vCPUs (Intel Xeon).", "r²SCAN single point with exchange couplings (44 atoms, 144 k-points, spin-polarised): 14 min on 16 vCPUs (Intel Xeon).", "UppASD, classical Heisenberg Monte Carlo temperature scan with the model's ground state and spin waves (4 spins and 596 couplings per cell, supercells of some thousands of spins): 8.4 min on 2 vCPUs (AMD EPYC).", "Together these used 4.1 vCPU-hours."]}}